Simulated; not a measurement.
{"formula": "LaZn3As3", "space_group": "Ama2", "property": "Bader charges", "method": {"name": "r²SCAN, with Bader's analysis of the density", "program": "our DFT code", "known_error": "In our tests on over 100 crystals, our DFT code's and VASP's mean charges of an element differed by 0.01 e in the median, and by about 0.3 e at most, in perchlorates, where our DFT code's match a calculation with all the electrons."}, "notes": ["Sites are numbered by element in the order of the structure's list, and are given only where an element's atoms differ by 0.05 e or more.", "A Bader charge is not an oxidation state: in a salt it's usually smaller, and in an alloy it also counts how the atoms share the space.", "Our own script averages the atoms' charges, and gives any maximum of the density on a bond between two like atoms of a non-metal or metalloid to those atoms."], "caution": "The crystal's structure or ground state is in some doubt; see the notes after the results.", "structure": {"cell": {"a": 20.613, "b": 7.264, "c": 4.179}, "sites": [["La", "4a", 0, 0, 0], ["Zn", "4b", 0.25, 0.1959, 0.4118], ["Zn", "8c", 0.1315, 0.3316, 0.0067], ["As", "4b", 0.25, 0.365, 0.9059], ["As", "8c", 0.0897, 0.1659, 0.5033]], "relaxed_in": "r²SCAN", "starting_structure": "a guess, made by putting other elements into another crystal's structure, and relaxing or resizing it with learned potentials"}, "values": {"mean_charges_e": {"La": 1.64, "Zn": 0.57, "As": -1.11}, "charges_of_unlike_sites_e": {"As1": -0.84, "As2": -1.25}, "mean_basin_volumes_Å3": {"La": 21.9, "Zn": 16.0, "As": 28.8}}, "ground_state": {"method": "r²SCAN", "program": "our DFT code", "energy_above_hull_meV_per_atom": 9, "magnetic_order": "none"}, "notes_on_the_results": {"notes": ["The remaining notes are on the crystal's structure and ground state.", "The crystal lies 9 meV per atom above another structure of this formula, one built by analogy with a form of PuZn₃As₃, in space group R-3.", "In r²SCAN, a gap as narrow as this crystal's is often half the real one, or less."]}, "run_times": {"this_property": ["Our DFT code, r²SCAN single point with Bader charges (14 atoms, 120 k-points): 45 s on 4 vCPUs (AMD EPYC)."]}}